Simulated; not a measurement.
{"property": "local vibrational modes of a defect", "host": "hafnon, HfSiO₄", "formula": "HfSiO4", "defect": "a vacancy of O paired with an interstitial H", "symbol": "v_O–H_i", "charge": "+1", "space_group_of_the_host": "I4_1/amd", "series": ["Local modes of an interstitial H paired with another defect, in hafnon, HfSiO₄", "Local modes of v_O–H_i in hafnon, HfSiO₄, by charge", "Local modes of v_O–H_i(+1) across hosts"], "method": "Every value is calculated by DFT, and not measured, in the plane-wave PAW program VASP 6.6.1, and is in the meta-GGA r²SCAN unless it's under another method's name. The cell has 96 sites, on the lattice of r²SCAN in our DFT code, with one mean-value k-point, a cutoff of 500 eV and the PAW files H_GW, Hf_sv_GW, O_GW_new and Si. Its charge has a uniform background, and its forces no correction for that. Each run began with a rough one in PBEsol, from neutral atoms, whose mismatch in charge can set off a BRMIX warning there. The form and spin that it starts from were the lowest at this charge in HSE06, in a search of many sites, shapes and spins in our DFT code, on an earlier build, in which this charge is stable for some Fermi levels. That leaves out states whose carrier spreads into the host's bands. Such a search misses a lower form in about 4% of cases. r²SCAN relaxed that start, and moved the light atom (H#1) by ±0.02 Å along three axes. The other force constants began as the perfect supercell's in r²SCAN, with guessed springs for new bonds. Those that a local mode needs were then calculated, by further moves along it, until at least 95% of it lay along calculated moves. That analysis is by our own code. To compare methods, the screened hybrid HSE06 and the GGAs PBEsol and RPBE were each set to relax the defect in that cell, and to move it there along the highest of those modes, up to three (only the highest of a degenerate set), allowing for a small change in their shape. All keep that one lattice. Each method's own would change its values. A stretch's anharmonic levels solve Schrödinger's equation on r²SCAN's curve along that mode alone. That leaves out its coupling to bends, rotation and the neighbours' own motion, which matters most for H between two atoms or in a strong hydrogen bond. There is no dispersion term, spin–orbit coupling, temperature or zero-point expansion of the lattice.", "lab_check": "For modes of H, r²SCAN passed a check against 43 measured lines, mostly stretches, in Si, Ge, III–V and II–VI compounds and oxides. Taking the anharmonic fundamental where one is given, it was 3.3% off on average and 12% at worst, and its changes between defects in one host were 15% off, with the right sign in all 61 that were over 3%. Ten of those stretches have only a harmonic value, which was 5% too high on average. With the same anharmonic shifts, HSE06 was about 4% off (mostly too high), PBEsol 6% (mostly too low) and RPBE 3%. Over both H and heavier atoms, 45 isotope shifts were 4.6% off. Most of the measured lines were read in abstracts, reviews and tables, and no mode in a gap of the host's bands was among them.", "known_error": "In 95 defects in oxides, nitrides and other crystals with wide gaps, a cell of about twice this size changed local modes by 0.5% on average and 2.6% at most, but for one that relaxed otherwise. A 2×2×2 k-mesh changed those of about 120 defects by 0.2% on average and 3% at most. Harder PAW files at 950 eV changed 115 defects' modes by 0.5% on average and 7% at most. Moving every atom changed three defects' by at most 0.2%. A mode near a band's edge can count as local in one cell and not in another, and one can be missed if it's weakly localised, above all in a gap, or if it lies mostly on a displaced neighbour. Under 1,000 cm⁻¹ HSE06's values, which come from its forces, are now and then rough. ", "definitions": "A local mode here lies outside the perfect crystal's phonon bands (over 1% above their top, or in a gap and 2.5% clear of them), and has at least 30% of its kinetic energy on the light atoms and their neighbours. The defect's other atoms may have modes of their own, which are given apart, and only where they were calculated and lie over 2% above the bands. The point group is that of the atoms within about 3 Å of the defect, to 0.05 Å. Modes that it makes degenerate are given as one, at their mean, since the cell's shape and its k-points can split them, and can lower the point group too. Wavenumbers are harmonic unless they're called anharmonic, and are for each element's commonest isotope. Whether a mode shows in infrared absorption or Raman scattering isn't calculated. A light atom's force constants and own wavenumbers are with every other atom held, along its three principal axes, and aren't lines of a spectrum. Its quartiles are those of the wavenumbers among which its kinetic energy along that axis is shared once all atoms move. Inside the host's bands these are rough, since they rest mostly on the perfect crystal's force constants, and are no sharp lines. A small v is a vacancy.", "notes": ["In the search the H simply filled the vacancy's site, so this is substitutional H."], "structure_in_r²SCAN": {"shape": "One H lies on a 3-fold site of O, with 1 Si at 1.52 Å.", "point_group": "Cs", "atoms_Å": {"H#1": "0.000 0.000 0.000", "Si#2": "-1.246 -0.001 -0.877", "Hf#3": "2.210 -0.001 0.628"}, "largest_force_left_eV/Å": 0.008}, "electrons_in_r²SCAN": {"net_spin_μB": 0, "least_gap_within_one_spin_at_the_k_point_eV": 5.5, "energies_of_other_net_spins_above_it_unrelaxed_eV": {"2 μB": 5.66}}, "top_of_the_host's_phonon_bands_in_r²SCAN": "1117 cm⁻¹, from the force constants of a perfect cell of 180 sites. Those lack the long-range field of the longest longitudinal optical waves, which may lie higher, or in a gap. Without that field a gap among the optical bands can also close, and a mode in it then isn't listed.", "local_modes": [{"r²SCAN_wavenumber_cm⁻¹": 2044, "degeneracy": 1, "lies": "83% above the host's phonon bands", "motion": "It mainly stretches Si#2–H#1.", "shares_of_its_kinetic_energy": {"H#1": 0.98}, "moves_for_a_longest_of_1": {"H#1": "0.86 0.00 0.51"}, "changes_of_bonds_with_those_moves": {"H#1–Si#2": 1.02, "H#1–Hf#3": -0.97}, "direction_of_H#1's_move": "59° from the c axis", "isotopes_in_r²SCAN": [{"change": "D in place of H at H#1", "wavenumber_cm⁻¹": 1463, "shift_cm⁻¹": -580.9, "ratio_of_H's_to_D's": 1.397}], "anharmonic_in_r²SCAN": {"fundamental_cm⁻¹": "not given, as the stretch pulls on the neighbours too hard for one coordinate to describe it, which makes its harmonic value rough too", "change_in_Si#2–H#1_in_Å_and_energy_in_eV": ["-0.329 1.356", "-0.165 0.260", "0.000 0.000", "0.165 0.167", "0.329 0.576", "0.494 1.174"]}, "by_method_cm⁻¹": {"r²SCAN": 2044, "HSE06": 2050, "PBEsol": 1972, "RPBE": 2053}, "methods'_range_as_%_of_their_mean": 4.0}, {"r²SCAN_wavenumber_cm⁻¹": 786, "degeneracy": 1, "lies": "in the gap between the host's phonon bands, from 681 to 877 cm⁻¹", "motion": "H#1 moves across its bond to Si#2: a bend, or wag.", "shares_of_its_kinetic_energy": {"H#1": 0.88, "Si#2": 0.03}, "moves_for_a_longest_of_1": {"H#1": "0.00 1.00 0.01"}, "direction_of_H#1's_move": "90° from the c axis", "isotopes_in_r²SCAN": [{"change": "D in place of H at H#1", "no_value": "It then mixes with other modes, or no longer counts as local."}], "by_method_cm⁻¹": {"r²SCAN": 786, "HSE06": 780, "PBEsol": 708, "RPBE": 759}, "methods'_range_as_%_of_their_mean": 10.2}], "light_atoms_in_r²SCAN": [{"atom": "H#1", "neighbours_Å": {"Si#2": 1.524, "Hf#3": 2.298}, "angle_between_them_°": 161, "principal_axes": [{"axis": "-0.86 0.00 -0.51", "force_constant_eV/Å²": 15.1, "own_wavenumber_cm⁻¹": 2022, "quartiles_cm⁻¹": [2040, 2040, 2040]}, {"axis": "-0.51 -0.01 0.86", "force_constant_eV/Å²": 3.43, "own_wavenumber_cm⁻¹": 962, "quartiles_cm⁻¹": [980, 1000, 1010]}, {"axis": "0.00 -1.00 -0.01", "force_constant_eV/Å²": 2.1, "own_wavenumber_cm⁻¹": 753, "quartiles_cm⁻¹": [790, 790, 790]}], "harmonic_zero_point_energy_saved_by_D_meV": 67}], "bonds_by_method_Å": {"H#1–Si#2": {"r²SCAN": 1.524, "HSE06": 1.522, "PBEsol": 1.543, "RPBE": 1.523}}, "host_crystal": {"primitive_cell_Å": ["3.2906 3.2906 2.9854", "-3.2906 -3.2906 2.9854", "3.2906 -3.2906 -2.9854"], "supercell_matrices": {"96 sites": [[-2, 0, 0], [0, 0, -2], [-2, -2, -2]]}}, "run_times": ["r²SCAN relaxation, force constants and local modes, in VASP, in the small cell (96 atoms): 2,987 s on 16 vCPUs (Intel Xeon).", "HSE06 relaxation and displacements, in VASP, in the small cell (96 atoms): 2,297 s on 32 vCPUs (AMD EPYC).", "PBEsol relaxation and displacements, in VASP, in the small cell (96 atoms): 628 s on 16 vCPUs (Intel Xeon).", "RPBE relaxation and displacements, in VASP, in the small cell (96 atoms): 351 s on 16 vCPUs (AMD EPYC).", "r²SCAN single point at another spin, in VASP, in the small cell (96 atoms): 248 s on 16 vCPUs (AMD EPYC)."]}